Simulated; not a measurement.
{"formula": "La3Pt4Ge6", "space_group": "P2_1/m", "property": "plasma frequency and Fermi velocity", "method": {"name": "r²SCAN", "program": "The DFT code and BoltzTraP2 26.3.1", "known_error": "In our tests on 28 metals, its plasma frequencies missed the measured ones by 13% in the median and were mostly too high, most of all in the magnets Fe and FeSn, at 1.7 and 2.6 times the measured."}, "notes": ["BoltzTraP2 interpolated the bands from 2256 irreducible k-points. The sums over the Fermi surface are at 300 K, without spin–orbit coupling. The plasma frequency is Drude's, unscreened. All electrons are taken to have one mean free path λ, which isn't calculated. Correlations that make electrons heavier are left out."], "structure": {"cell": {"a": 8.924, "b": 4.477, "c": 13.417, "beta": 99.55}, "sites": [["La", "2e", 0.0706, 0.25, 0.3161], ["La", "2e", 0.587, 0.25, 0.3162], ["La", "2e", 0.7646, 0.25, 0.0583], ["Pt", "2e", 0.1493, 0.25, 0.5856], ["Pt", "2e", 0.4709, 0.25, 0.8746], ["Pt", "2e", 0.6458, 0.25, 0.5948], ["Pt", "2e", 0.9663, 0.25, 0.8744], ["Ge", "2e", 0.12, 0.25, 0.0714], ["Ge", "2e", 0.1941, 0.25, 0.7752], ["Ge", "2e", 0.3764, 0.25, 0.497], ["Ge", "2e", 0.4156, 0.25, 0.0716], ["Ge", "2e", 0.6956, 0.25, 0.7815], ["Ge", "2e", 0.8741, 0.25, 0.5038]], "relaxed_in": "r²SCAN", "starting_structure": "a guess, made by putting other elements into another crystal's structure, and relaxing or resizing it with learned potentials"}, "values": {"plasma_frequency_eV": 3.47, "rms_fermi_velocity_1e5_m_per_s": 4.94, "resistivity_times_mean_free_path_1e-16_ohm_m2": 21.7, "lowest_plasma_frequency_eV": 2.15, "highest_plasma_frequency_eV": 4.63, "resistivity_times_mean_free_path_along_best_axis_1e-16_ohm_m2": 12.7, "resistivity_times_mean_free_path_along_worst_axis_1e-16_ohm_m2": 48.8}, "ground_state": {"method": "r²SCAN", "program": "dft", "energy_above_hull_meV_per_atom": 0, "magnetic_order": "none"}, "notes_on_the_results": {"notes": ["The plasma frequency is 4.63 eV along b, 3.16 along a and 2.15 normal to the ab plane, with a root mean square of 3.47. On their own k-mesh, these sums have 0.38 states per eV and atom at the Fermi level.", "The resistivity times λ is 12.7 × 10⁻¹⁶ Ω m² along b, 25.4 at 2° from a and 48.8 at 2° from the normal to the ab plane, with a harmonic mean of 21.7."]}, "run_times": {"this_property": ["r²SCAN single point with band energies, 13 runs (26 atoms, 96 k-points): from 33 s (bands at 52 k-points) to 4.8 min (bands at 320 k-points) on 16 vCPUs (Intel Xeon), summing to 34 min.", "BoltzTraP2, band interpolation and Boltzmann transport, 5 runs (26 atoms): from 3 s (11 bands, 52 irreducible k-points) to 36 s (12 bands, 2,256 irreducible k-points) on 4 vCPUs (AMD EPYC), summing to 53 s.", "Together these used 9.2 vCPU-hours."]}}